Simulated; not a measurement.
{"formula": "Ba6Sc2Al4O15", "space_group": "P2/c", "property": "band gap", "method": {"name": "HSE06, without phonons or spin–orbit coupling, but for the values that name the coupling", "program": "dft", "known_error": "In our tests on crystals other than halides to which it gave 4 to 6 eV, HSE06 missed 14 measured band gaps by 0.4 eV on average, nearly always too narrow, and 28 edges of absorption by as much, either way."}, "notes": ["Coordinates of k are in the reciprocal axes of the conventional cell."], "structure": {"cell": {"a": 7.756, "b": 5.769, "c": 18.067, "beta": 92.02}, "sites": [["Ba", "2e", 0, 0.2347, 0.25], ["Ba", "2f", 0.5, 0.1926, 0.25], ["Ba", "4g", 0.0276, 0.2475, 0.5884], ["Ba", "4g", 0.4987, 0.2533, 0.5806], ["Sc", "4g", 0.2515, 0.2496, 0.4114], ["Al", "4g", 0.2226, 0.2581, 0.7715], ["Al", "4g", 0.2492, 0.2485, 0.0535], ["O", "2e", 0, 0.7205, 0.25], ["O", "4g", 0.0563, 0.2597, 0.1037], ["O", "4g", 0.2366, 0.0038, 0.4965], ["O", "4g", 0.238, 0.4933, 0.9923], ["O", "4g", 0.2444, 0.023, 0.8347], ["O", "4g", 0.2658, 0.4843, 0.3213], ["O", "4g", 0.3174, 0.1839, 0.6902], ["O", "4g", 0.4674, 0.251, 0.0889]], "relaxed_in": "r²SCAN", "starting_structure": "a guess, made by putting other elements into another crystal's structure, and relaxing or resizing it with learned potentials"}, "values": {"band_gap_eV": 5.37, "gap_type": "direct", "valence_top_at": "Γ", "conduction_bottom_at": "Γ", "least_direct_gap_eV": 5.37, "band_gap_with_spin_orbit_eV": 5.38}, "ground_state": {"method": "r²SCAN", "program": "dft", "energy_above_hull_meV_per_atom": 0, "band_gap_eV": 4.37, "magnetic_order": "none"}, "notes_on_the_results": {"notes": ["The valence bands are as high at a point near k = (0, 0.17, 0), to within 0.01 eV.", "The gap with spin–orbit coupling is HSE06's, plus the 0.01 eV that the coupling adds to the gap in r²SCAN on this structure."]}, "run_times": {"this_property": ["HSE06 single point with band energies (54 atoms, 8 k-points, bands at 5 k-points): 34 s on 32 vCPUs (AMD EPYC).", "r²SCAN+SOC single point with band energies (54 atoms, 12 k-points, with a search for the band edges over many further k-points): 74 s on 16 vCPUs (AMD EPYC).", "Together these used 38 vCPU-minutes.", "Of these, the runs added for a study of the band edges with spin–orbit coupling (methods run: r²SCAN+SOC) used 20 vCPU-minutes.", "A calculation may also rest on runs that weren't added for it."]}}